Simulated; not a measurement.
{"subject": "Segregation of Sc to the Σ11 (113)[1-10] symmetric tilt boundary of Rh (fcc)", "series": ["Guests at the Σ11 (113)[1-10] symmetric tilt boundary of Rh (fcc), in which the guest changes", "Sc at the grain boundaries of Rh (fcc), in which the boundary changes", "Sc at the Σ11 (113)[1-10] symmetric tilt boundary of fcc metals, in which the host changes"], "method": "Plane-wave PAW r²SCAN, at a cutoff of 450 eV, with no spin–orbit coupling, zero-point energy or entropy. The periodic cell has 168 sites and one guest for every 0.84 nm² of the boundary, 8.9 Å from its images. Its size is fixed, and its second boundary, whose atoms are held, is 13.9 Å away. The learned potential PET-MAD proposed forms at the boundary from 19 starts. r²SCAN relaxed 4 of those forms, mostly the likeliest to be lowest. The perfect crystal, in a cell of 108 sites, was searched likewise. The starts had the guest both on sites and in holes, and an atom that it replaces goes to the perfect crystal. A guest beside a vacancy wasn't tried, and a large one may lie lower there. Relaxations ran to 0.015 eV/Å, looser than the program's default, on 5 k-points with a Gaussian smearing of 0.25 eV. Each energy is a single point on 24 k-points, at a smearing of 0.15 eV, with a search for lower electronic states, extrapolated to no smearing. In those the program solves a few k-points and interpolates to the rest, which isn't its default, and the search's trials take a coarser mesh. The other cells' meshes are about as dense. The other methods are such single points on r²SCAN's lowest structures, scaled to their own volume of Rh: PBEsol (360 eV, lengths × 0.9943) and RPBE (360 eV, lengths × 1.0142). Neighbours are an element's atoms up to 1.25 times as far as its nearest. A segregation energy is a form's energy less that of the guest's lowest form in the perfect crystal, so a negative one means that the boundary binds it. Whether the guest would dissolve or precipitate isn't tested.", "known_errors": "In our tests on 14 cases in metals, twice the area moved the lowest segregation energy by 0.04 eV on average (6% of the mean size, and at most 0.20 eV), and the change in the work of separation by 0.05 eV on average (5% of the mean size, and at most 0.39 eV). Harder searches on other potentials found a form over 0.05 eV lower, in the bulk or at the boundary, in none of 40 random cases, and on the faces in 1 of 40.", "lab_check": "This sort missed its lab check, of segregation energies in metals. Differences between guests' enthalpies in one metal were off by 0.43 eV, or 139% of their measured size. The median of three of our higher-energy boundaries stood for a polycrystal. Ours is the lowest site's energy at 0 K, while a measurement is made hot, and averages over many sites.", "clean_boundary": {"method": "r²SCAN", "crystal": "fcc", "sigma": 11, "disorientation_deg": 50.48, "energy_J_m2": 0.515, "excess_volume_A": 0.12, "work_of_separation_J_m2": 4.86, "roomiest_hole_radius_A": 2.05, "roomiest_hole_radius_in_the_bulk_A": 1.9, "repeat_in_coincidence_cells": 1, "found_by": "A search of 3,020 trials on interatomic potentials, ranked by the learned PET-MAD, varied the grains' slide, the boundary's number of atoms and its repeat, at the crystal's composition. r²SCAN relaxed the lowest candidates, and this is the lowest of those that ended soundly, or the simplest that ties with it."}, "in_the_perfect_crystal": [{"form": "in place of Rh", "r²SCAN": {"site_without_the_guest": {"neighbours": "12 Rh at a mean 2.69 Å", "Voronoi_volume_A3": 13.7}, "guest_to_neighbours_A": {"Rh": [2.71, 2.71, 2.71, 2.71, 2.71, 2.71, 2.71, 2.71, 2.71, 2.71, 2.71, 2.71]}, "guest_Voronoi_volume_A3": 14.1, "largest_move_of_the_host_A": 0.03, "guest_Bader_charge_e": 1.57}}], "at_the_boundary": [{"form": "in place of Rh, on the plane (the roomiest site)", "such_places_per_nm2": 8.35, "r²SCAN": {"site_without_the_guest": {"neighbours": "12 Rh at a mean 2.73 Å", "Voronoi_volume_A3": 14.5}, "guest_to_neighbours_A": {"Rh": [2.7, 2.7, 2.73, 2.73, 2.73, 2.73, 2.74, 2.74, 2.82, 2.82, 2.82, 2.82]}, "guest_Voronoi_volume_A3": 15.0, "largest_move_of_the_host_A": 0.06, "guest_Bader_charge_e": 1.6, "segregation_energy_eV": -0.24}}, {"form": "in place of Rh, 1.3 Å from the plane", "such_places_per_nm2": 16.7, "r²SCAN": {"site_without_the_guest": {"neighbours": "11 Rh at a mean 2.67 Å", "Voronoi_volume_A3": 14.1}, "guest_to_neighbours_A": {"Rh": [2.51, 2.7, 2.7, 2.71, 2.73, 2.73, 2.74, 2.74, 2.74, 2.75, 2.75]}, "guest_Voronoi_volume_A3": 14.7, "largest_move_of_the_host_A": 0.07, "guest_Bader_charge_e": 1.57, "segregation_energy_eV": -0.14}}, {"form": "in place of Rh, 2.3 Å from the plane", "such_places_per_nm2": 16.7, "r²SCAN": {"site_without_the_guest": {"neighbours": "12 Rh at a mean 2.69 Å", "Voronoi_volume_A3": 13.8}, "guest_to_neighbours_A": {"Rh": [2.67, 2.67, 2.67, 2.71, 2.72, 2.72, 2.72, 2.74, 2.74, 2.74, 2.75, 2.75]}, "guest_Voronoi_volume_A3": 14.2, "largest_move_of_the_host_A": 0.05, "guest_Bader_charge_e": 1.57, "segregation_energy_eV": 0.02}}, {"form": "in place of Rh, 3.5 Å from the plane (the tightest site)", "such_places_per_nm2": 16.7, "r²SCAN": {"site_without_the_guest": {"neighbours": "12 Rh at a mean 2.68 Å", "Voronoi_volume_A3": 13.6}, "guest_to_neighbours_A": {"Rh": [2.68, 2.68, 2.71, 2.71, 2.71, 2.71, 2.71, 2.71, 2.71, 2.72, 2.72, 2.73]}, "guest_Voronoi_volume_A3": 14.1, "largest_move_of_the_host_A": 0.05, "guest_Bader_charge_e": 1.57, "segregation_energy_eV": 0.02}}], "lowest_form": {"segregation_energy_eV": {"r²SCAN": -0.24, "PBEsol": -0.27, "RPBE": -0.24}, "agreement": "The methods agree on the sign. In r²SCAN, PBEsol and RPBE the boundary binds the guest. They span 0.03 eV, or 11% of the largest."}, "cohesion": {"method": "The cell is parted at the weakest cut that was found for the clean boundary (others may be as weak) by 13 Å of vacuum, with a dipole correction, and relaxed. The change in the work of separation is the guest's energy on the faces less that in its lowest form at the boundary (Rice and Wang's measure), so a positive one strengthens it and a negative one embrittles it. This is ideal brittle parting, with no plasticity, and it matters only as far as the guest gathers there. r²SCAN relaxed 3 of the potential's forms on the faces.", "lab_check": "This sort passed its lab check, of the sign of a guest's effect on cohesion in metals. Most of those measurements are loose, and the size of the change is unchecked.", "with_the_guest_in_its_lowest_form_on_or_just_under_either_face": {"form": "in place of Rh, 0.2 Å beyond the outermost plane of a face", "r²SCAN": {"site_without_the_guest": {"neighbours": "7 Rh at a mean 2.63 Å"}, "guest_to_neighbours_A": {"Rh": [2.62, 2.71, 2.71, 2.77, 2.77, 2.82, 2.82]}, "largest_move_of_the_host_A": 0.08, "guest_Bader_charge_e": 1.55, "change_in_work_function_eV": -0.43, "segregation_energy_eV": -0.56}, "change_in_work_of_separation_eV_per_guest": {"r²SCAN": -0.32, "PBEsol": -0.52, "RPBE": -0.2}, "at_this_coverage": {"r²SCAN": {"J_m2": -0.06, "percent_of_the_clean_work": -1.3}}, "agreement": "The methods agree on the sign. In r²SCAN, PBEsol and RPBE it lowers the work of separation of the boundary. They span 0.32 eV, or 62% of the largest."}, "with_the_guest_left_where_that_cut_finds_it": "the same form"}, "structure": {"about": "The lowest form at the boundary, relaxed in r²SCAN, in Å, from the guest outwards. The boundary is normal to z.", "cell": [[9.406, 4.457, 0.0], [0.0, 8.913, 0.0], [0.0, 0.0, 27.75]], "atoms": "Sc 0.00 0.00 0.00; Rh 0.00 -2.38 -1.28; Rh 0.00 -2.38 1.28; Rh -1.35 -0.32 2.35; Rh -1.35 -0.32 -2.35; Rh 1.36 -0.32 2.35; Rh 1.36 -0.32 -2.35; Rh 2.73 0.12 0.00; Rh -2.74 0.12 0.00; Rh -1.34 2.13 -1.27; Rh 1.34 2.13 1.27; Rh -1.34 2.13 1.27; Rh 1.34 2.13 -1.27; Rh -2.67 -2.32 -1.27; Rh 2.67 -2.32 -1.27; Rh -2.67 -2.32 1.27; Rh 2.67 -2.32 1.27; Rh 0.00 1.69 -3.50; Rh 0.00 1.69 3.50; Rh -1.35 -4.37 0.00; Rh -1.34 -2.75 -3.52; Rh 1.34 -2.75 -3.52; Rh -1.34 -2.75 3.52; Rh 1.34 -2.75 3.52; Rh -4.03 -0.31 2.33; Rh -4.03 -0.31 -2.33; Rh 4.03 -0.31 -2.33; Rh 4.03 -0.31 2.33; Rh 0.00 -0.72 -4.65; Rh 0.00 -0.72 4.66; Rh 0.00 4.10 -2.36; Rh 0.00 4.10 2.36; Rh 4.03 2.13 1.27; Rh 4.03 2.13 -1.27; Rh -4.03 2.13 -1.27; Rh -4.03 2.13 1.27; Rh -2.69 1.71 3.51; Rh -2.69 1.71 -3.51; Rh 1.35 4.54 0.00; Rh 2.69 1.71 -3.51; Rh 2.69 1.71 3.51; Rh -2.70 -0.72 -4.68; Rh 2.70 -0.72 -4.68; Rh -2.70 -0.72 4.68; Rh 2.70 -0.72 4.68; Rh 2.70 4.16 -2.34; Rh 2.70 4.17 2.34; Rh -4.00 -4.36 0.00; Rh -2.70 -4.75 2.34; Rh -2.70 -4.75 -2.34; Rh -4.03 -2.75 3.51; Rh -4.03 -2.75 -3.51; Rh 4.00 4.55 0.00; Rh -1.34 1.31 -5.80; Rh 1.35 1.31 -5.80; Rh -1.34 1.31 5.80; Rh 1.35 1.31 5.80; Rh -1.35 3.73 4.66; Rh -1.35 3.74 -4.66; Rh 1.35 3.73 4.66; Rh 1.35 3.74 -4.65; Rh 0.00 -3.15 -5.80; Rh 0.00 -3.15 5.80; Rh -2.69 -3.15 -5.80; Rh -2.68 -3.15 5.80; Rh 2.69 -3.15 -5.80; Rh 2.69 -3.15 5.80; Rh -1.34 -1.13 -6.95; Rh 1.34 -1.12 -6.95; Rh -1.34 -1.13 6.95; Rh 1.34 -1.13 6.95; Rh -4.03 1.31 -5.80; Rh -4.03 1.31 5.80; Rh 4.03 1.31 -5.80; Rh 4.04 1.31 5.80; Rh 4.03 3.74 -4.65; Rh 4.03 3.74 4.65; Rh 0.00 3.33 -6.94; Rh 0.00 3.33 6.94; Rh -4.03 -5.18 -4.65; Rh -4.03 -5.18 4.65; Rh -4.03 -1.12 -6.94; Rh -4.03 -1.13 6.94; Rh 4.03 -1.12 -6.94; Rh 4.03 -1.12 6.94; Rh 0.00 0.90 -8.09; Rh 0.00 0.90 8.09; Rh 4.03 6.16 -3.51; Rh 4.03 6.16 3.51; Rh 2.69 3.33 -6.94; Rh 2.69 3.33 6.94; Rh 2.69 0.90 -8.09; Rh -2.69 0.90 -8.09; Rh 2.69 0.90 8.09; Rh -2.69 0.90 8.09; Rh 1.34 -3.56 -8.09; Rh -1.34 -3.56 -8.09; Rh 1.34 -3.56 8.09; Rh -1.34 -3.56 8.09; Rh -2.69 -5.58 -6.94; Rh -2.69 -5.58 6.94; Rh 0.00 -1.53 -9.23; Rh 0.00 -1.53 9.24; Rh -4.03 -3.56 -8.09; Rh -4.03 -3.56 8.09; Rh -2.69 -1.53 -9.23; Rh 2.69 -1.53 -9.23; Rh -2.69 -1.53 9.24; Rh 2.69 -1.53 9.24; Rh -1.34 2.92 -9.23; Rh 1.35 2.92 -9.23; Rh -1.34 2.92 9.23; Rh 1.35 2.93 9.23; Rh -1.34 0.50 -10.37; Rh 1.34 0.50 -10.37; Rh -1.34 0.50 10.37; Rh 1.34 0.50 10.37; Rh 4.03 2.93 -9.23; Rh 4.03 2.93 9.23; Rh 4.03 5.36 -8.09; Rh 4.03 5.36 8.09; Rh 0.00 -3.96 -10.37; Rh 0.00 -3.96 10.37; Rh -4.03 0.50 -10.37; Rh 4.03 0.50 -10.37; Rh -4.03 0.50 10.37; Rh 4.03 0.50 10.37; Rh -2.69 -3.96 -10.37; Rh -2.69 -3.96 10.37; Rh -4.03 -5.99 -9.23; Rh -4.03 -5.99 9.23; Rh -1.34 -1.93 -11.55; Rh 1.34 -1.93 -11.55; Rh -1.34 -1.94 11.55; Rh 1.34 -1.94 11.55; Rh 2.69 4.96 -10.37; Rh 2.69 4.96 10.37; Rh 0.00 2.52 -11.55; Rh 0.00 2.52 11.55; Rh 2.69 2.52 -11.55; Rh -2.69 2.52 -11.55; Rh 2.69 2.52 11.55; Rh -2.69 2.52 11.56; Rh 4.03 -1.93 -11.55; Rh -4.03 -1.93 -11.55; Rh 4.03 -1.93 11.55; Rh -4.03 -1.93 11.55; Rh 0.00 0.08 -12.61; Rh 0.00 0.08 12.61; Rh -2.69 0.08 -12.61; Rh 2.69 0.08 -12.61; Rh -2.69 0.08 12.61; Rh 2.69 0.08 12.61; Rh -1.34 -4.37 -12.61; Rh -1.34 -4.37 12.61; Rh 1.34 4.54 -12.61; Rh 1.34 4.54 12.61; Rh -4.03 -4.37 -12.61; Rh -4.03 -4.37 12.61; Rh 4.03 4.54 -12.61; Rh 4.03 4.54 12.61; Rh 0.00 -2.34 -13.87; Rh -1.34 2.11 -13.87; Rh 1.34 2.11 -13.87; Rh -2.69 -2.34 -13.87; Rh 2.69 -2.34 -13.87; Rh -4.03 2.11 -13.87; Rh 4.03 2.11 -13.87"}, "run_times": ["relaxations with the learned potential PET-MAD, which propose the guest's sites, 3 runs (108 to 168 atoms): 88 to 254 s each on 16 vCPUs (AMD EPYC, Intel Xeon).", "r²SCAN relaxation, 3 runs (108 to 109 atoms): 100 to 344 s each on 8 vCPUs (AMD EPYC).", "r²SCAN single point, with a search for lower electronic states, in the DFT code, 5 runs (108 to 168 atoms): 33 to 314 s each on one H200.", "r²SCAN single point, with a search for lower electronic states, in the DFT code, 5 runs (108 to 168 atoms): 34 to 80 s each on one H100.", "PBEsol stresses of the perfect crystal, for its lattice, in the DFT code (1 atoms): 6 s on 16 vCPUs (AMD EPYC).", "PBEsol single point, with a search for lower electronic states, in the DFT code, 2 runs (108 atoms): 144 to 205 s each on 8 vCPUs (AMD EPYC).", "RPBE stresses of the perfect crystal, for its lattice, in the DFT code (1 atoms): 5 s on 16 vCPUs (AMD EPYC).", "RPBE single point, with a search for lower electronic states, in the DFT code, 2 runs (108 atoms): 247 to 379 s each on 8 vCPUs (AMD EPYC).", "r²SCAN relaxation, 6 runs (168 atoms): 15 to 25 s each on one H200.", "r²SCAN relaxation, 4 runs (168 atoms): 166 to 229 s each on 16 vCPUs (AMD EPYC).", "r²SCAN relaxation (168 atoms): 12 s on one H100.", "PBEsol single point, with a search for lower electronic states, in the DFT code (168 atoms): 741 s on 16 vCPUs (AMD EPYC).", "PBEsol single point, with a search for lower electronic states, in the DFT code (168 atoms): 33 s on one H100.", "RPBE single point, with a search for lower electronic states, in the DFT code (168 atoms): 1,204 s on 16 vCPUs (Intel Xeon).", "RPBE single point, with a search for lower electronic states, in the DFT code, 2 runs (168 atoms): 42 to 52 s each on one H100.", "PBEsol single point, with a search for lower electronic states, in the DFT code, 2 runs (168 atoms): 37 to 56 s each on one H200.", "RPBE single point, with a search for lower electronic states, in the DFT code (168 atoms): 50 s on one H200."]}